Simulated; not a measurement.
{"property": "how strain changes a point defect's energies", "host": "silicon", "formula": "Si", "defect": "N on a site of Si paired with Pt on a site of Si", "symbol": "N_Si–Pt_Si", "method": "Plane-wave PAW DFT, in a supercell of 256 sites with one k-point away from Γ, Gaussian smearing of 0.01 eV and no symmetry, at 0 K and without vibrations, dispersion or spin–orbit coupling. Each charge starts from its own lowest site, structure and spin, which a search of many sites, rebonded shapes and random moves had found in r²SCAN and HSE06, without strain and with an older build. HSE06 relaxed the atoms to 0.005 eV/Å without strain, and to 0.01 at each strain of the series. DD-r²SCAN and r²SCAN each moved the atoms again, without strain. Each method has its own lattice and elastic constants, and its cutoff's middle is 510 eV in HSE06, 570 eV in DD-r²SCAN and 570 eV in r²SCAN. DD-r²SCAN is a dielectric-dependent global hybrid on r²SCAN, whose 8.5% of exact exchange is the inverse of r²SCAN's optical permittivity. G₀W₀ gives only the slope of the host's gap, on r²SCAN's orbitals and lattice and among 6×6×6 k-points, and warned that its gap or screening isn't converged. Each relaxed cell was searched for lower electronic states. A strained one starts from the unstrained structure and magnetic order, so another form may come lower under strain. Dipoles come from the stress less the perfect supercell's, averaged over the defect's own symmetry. Charged formation energies have Kumagai and Oba's correction, with r²SCAN's static permittivity and its slope in the strain. Their dipoles take the band edge's own slope, in place of the program's estimated offset.", "known_error": "Against measurements, and as a share of their mean size, HSE06 missed the volumes of 12 dopants in Si, Ge, GaAs and diamond by 20% on average, the pressure shifts of 16 levels in Si, Ge, GaAs and InP by 19%, and the traceless dipoles of 6 defects in Si and diamond by 26%, with every clear sign right. Most of those levels' shifts are largely the band's own. No other host was checked, and so no oxide or nitride.", "definitions": "Strain and stress are positive in tension. The conventional cell's a lies along x and its b in the plane of x and y, and tensors are listed as xx, yy, zz, yz, xz and xy. The elastic dipole is minus the formation energy's slope in the strain, with the atoms' chemical potentials fixed. The relaxation volume is that energy's slope in the pressure, where 1 Å³ is 6.24 meV/GPa. It's the crystal's change of volume at a fixed number of sites. An atom's listed neighbours are only its nearest, and may leave out bonds that are over about a tenth longer. A charged defect's values depend on where its electrons go, and have the Fermi level tied to the valence band's top unless they name the conduction band. Where a strain splits either edge, dipoles and slopes take its mean, while the series takes the highest valence state and the lowest conduction one. Under biaxial strain the crystal is a film on the named plane with a free face, and under uniaxial stress a bar along the named direction with free sides, both by linear elasticity. Slopes are for the printed orientation under each equivalent plane or direction. The series takes at each sign the one that lowers the energy most, as if the defect could turn.", "notes": ["By the search it can also take the charge -1, at which it wasn't strained."], "host_crystal": {"space_group": "Fd-3m", "a_b_c_Å": {"HSE06": [5.439, 5.439, 5.439], "DD-r²SCAN": [5.438, 5.438, 5.438], "r²SCAN": [5.444, 5.444, 5.444]}, "volume_per_atom_Å3": {"HSE06": 20.11, "DD-r²SCAN": 20.1, "r²SCAN": 20.17}, "bulk_modulus_GPa": {"HSE06": 98, "DD-r²SCAN": 99, "r²SCAN": 97}, "elastic_constants_in_HSE06_GPa": {"C11": 169, "C12": 63, "C44": 81}, "band_gap_eV": {"HSE06": 1.14, "DD-r²SCAN": 1.13, "r²SCAN": 0.77}, "gap_under_pressure_meV_per_GPa": {"HSE06": -17.8, "DD-r²SCAN": -17.0, "r²SCAN": -17.7, "G₀W₀": -15.4}, "dipole_to_add_per_unit_charge_for_the_conduction_band_in_HSE06_eV": [-1.7, -1.7, -1.7, 0.0, 0.0, 0.0]}, "states": [{"charge": 1, "net_spin_μB": 0, "structure_in_HSE06": {"point_group_within_0.04_Å": "3m", "in_words": "One Pt has 3 Si at 2.36 Å and 1 N at 2.40 Å, and lies 0.35 Å from a site of Si, which in the perfect crystal has 4 neighbours at a mean 2.35 Å. One N has 3 Si at 1.90 Å, and lies 0.40 Å from a site of Si, which in the perfect crystal has 4 neighbours at a mean 2.35 Å. The host's other largest moves are Si by 0.37 Å, Si by 0.37 Å and Si by 0.37 Å.", "nearest_atoms_Å": ["N -0.69 0.69 0.69", "Pt 0.69 -0.69 -0.69", "Si 0.58 1.68 1.68", "Si -1.68 1.68 -0.58", "Si -1.68 -0.58 1.68", "Si -0.30 -2.21 -2.21", "Si 2.21 0.30 -2.21", "Si 2.21 -2.21 0.30"]}, "Bader_charges_and_volumes_in_HSE06": "Pt -1.25 e and 28.3 Å³; N -2.16 e and 16.5 Å³", "elastic_dipole_eV": {"HSE06": [-17.2, -17.2, -17.2, 7.6, -7.6, -7.6], "DD-r²SCAN": [-16.8, -16.8, -16.8, 7.6, -7.6, -7.6], "r²SCAN": [-16.3, -16.3, -16.3, 7.4, -7.4, -7.4]}, "relaxation_volume_Å3": {"HSE06": -28.1, "DD-r²SCAN": -27.2, "r²SCAN": -27.0}, "relaxation_volume_with_the_Fermi_level_at_the_conduction_band_Å3": {"HSE06": -30.9, "DD-r²SCAN": -30.0, "r²SCAN": -29.8}, "slopes_of_the_formation_energy": {"meV_per_%_of_biaxial_strain": {"(0 0 1), (0 1 0), (1 0 0)": {"HSE06": 216, "DD-r²SCAN": 213, "r²SCAN": 206}}, "meV_per_%_of_strain_under_uniaxial_stress": {"[1 1 0], [1 0 1], [0 1 -1]": {"HSE06": 181, "DD-r²SCAN": 180, "r²SCAN": 175}, "[1 -1 0], [1 0 -1], [0 1 1]": {"HSE06": 21, "DD-r²SCAN": 19, "r²SCAN": 18}}}}], "agreement_of_the_methods": "Each of the defect's volumes and slopes has 3 methods. Of the 5 that aren't close to zero, they agree on every sign, and their range is a median 4% of the largest size.", "series_in_HSE06": {"hydrostatic_pressure": {"volume_change_%": [-1.5, 0.0, 1.5], "pressure_GPa": [1.52, 0.0, -1.42], "band_gap_eV": [1.109, 1.136, 1.162], "charge_+1": {"change_in_formation_energy_meV": [-263, 0, 250], "the_same_at_the_conduction_band_meV": [-290, 0, 276], "mean_distance_from_Pt_to_its_3_nearest_Si_Å": [2.354, 2.36, 2.366], "mean_distance_from_N_to_its_3_nearest_Si_Å": [1.89, 1.896, 1.9]}}, "biaxial_strain_on_(0 0 1)_unless_another_is_named": {"strain_%": [-2.0, -1.0, 0.0, 1.0, 2.0], "stress_GPa": [-3.92, -1.9, 0.0, 1.8, 3.49], "volume_change_per_unit_strain": 1.26, "band_gap_eV": [0.89, 1.015, 1.136, 0.965, 0.8], "rise_of_the_valence_top_beyond_its_mean_slope_meV": [97, 46, 0, 86, 169], "what_spin–orbit_coupling_would_add_to_that_rise_meV": [0, 0, 0, -14, -15], "charge_+1": {"change_in_formation_energy_meV": [-396, -184, 0, 287, 545], "the_same_at_the_conduction_band_meV": [-642, -305, 0, 116, 209], "mean_distance_from_Pt_to_its_3_nearest_Si_Å": [2.35, 2.355, 2.36, 2.366, 2.37], "mean_distance_from_N_to_its_3_nearest_Si_Å": [1.885, 1.891, 1.896, 1.899, 1.901]}}, "uniaxial_stress_along_[1 1 0]_unless_another_is_named": {"strain_%": [-1.0, 0.0, 1.0], "stress_GPa": [-1.76, 0.0, 1.7], "volume_change_per_unit_strain": 0.59, "band_gap_eV": [1.027, 1.136, 1.048], "rise_of_the_valence_top_beyond_its_mean_slope_meV": [74, 0, 40], "what_spin–orbit_coupling_would_add_to_that_rise_meV": [-13, 0, -5], "charge_+1": {"direction": ["[1 1 0]", null, "[1 -1 0]"], "change_in_formation_energy_meV": [-112, 0, 55], "the_same_at_the_conduction_band_meV": [-221, 0, -33], "mean_distance_from_Pt_to_its_3_nearest_Si_Å": [2.356, 2.36, 2.361], "mean_distance_from_N_to_its_3_nearest_Si_Å": [1.891, 1.896, 1.895]}}}, "run_times": ["HSE06 relaxation and search for lower states of the perfect supercell, in the DFT code (256 atoms): 48 s on one H200.", "HSE06 relaxation and search for lower states, in the DFT code (256 atoms): 60 s on one H100.", "HSE06 relaxations and searches for lower states under strain of the perfect supercell, in the DFT code, 4 runs (256 atoms): 83 to 147 s each on one H200.", "HSE06 relaxations and searches for lower states under strain, in the DFT code (256 atoms): 526 s on one H100.", "DD-r²SCAN relaxation and search for lower states of the perfect supercell, in the DFT code (256 atoms): 62 s on one H200.", "DD-r²SCAN relaxation and search for lower states, in the DFT code (256 atoms): 77 s on one H100.", "r²SCAN relaxation and search for lower states of the perfect supercell, in the DFT code (256 atoms): 229 s on 16 vCPUs (AMD EPYC).", "r²SCAN relaxation and search for lower states, in the DFT code (256 atoms): 365 s on 16 vCPUs (Intel Xeon)."]}